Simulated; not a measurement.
{"formula": "Cu2WTe4", "space_group": "P-42m", "property": "infrared spectrum", "method": {"name": "r²SCAN+rVV10, from the harmonic vibrations at Γ and the Born charges, with the response to a field in r²SCAN", "program": "dft", "known_error": "In our tests of r²SCAN on 200 measured infrared and Raman lines of 41 crystals, half of the frequencies were within 1.6% and nine in ten within 7%, soft ones worst, but no intensity was compared with a measurement."}, "notes": ["By symmetry, the optical modes are 2A1 + B1, seen in Raman spectra alone; 3B2 + 5E, seen in both Raman and infrared spectra; and 2A2, seen in neither.", "Only a few kinds of bond are examined in naming a mode's motion, so it may also stretch others.", "The lines are at their harmonic, transverse frequencies. Stability away from Γ wasn't calculated. Intensities are areas, averaged over directions and for a mole of the formula as it's written. A relative one has the largest as 100, and is null where symmetry forbids the line. Brackets give the direction of the field that is absorbed. Only the main shares of the kinetic energy are given.", "The values leave out spin–orbit coupling.", "The remaining notes are on the crystal's structure and ground state.", "r²SCAN+rVV10 puts Cu's and Ag's filled d levels too high, so such a compound's gap is typically 0.6 to 1.1 eV too narrow, and can close."], "values": {"infrared_active_lines": 8, "strongest_line_cm-1": 241, "its_intensity_km_per_mol": 99.6, "total_intensity_km_per_mol": 157, "highest_polar_longitudinal_frequency_cm-1": 249, "lines": [{"frequency_cm-1": 59, "symmetry": "E (⊥ c)", "relative_intensity": 4, "raman_active": true, "kinetic_energy": "Te 83%, Cu 17%"}, {"frequency_cm-1": 65, "symmetry": "A2", "relative_intensity": null, "raman_active": false, "kinetic_energy": "Te 68%, Cu 32%"}, {"frequency_cm-1": 72, "symmetry": "B2 (∥ c)", "relative_intensity": 16, "raman_active": true, "kinetic_energy": "Te 77%, W 22%"}, {"frequency_cm-1": 103, "symmetry": "A1", "relative_intensity": null, "raman_active": true, "kinetic_energy": "Te 100%"}, {"frequency_cm-1": 104, "symmetry": "E (⊥ c)", "relative_intensity": 24, "raman_active": true, "kinetic_energy": "Te 67%, W 21%"}, {"frequency_cm-1": 138, "symmetry": "B1", "relative_intensity": null, "raman_active": true, "kinetic_energy": "Te 100%"}, {"frequency_cm-1": 153, "symmetry": "E (⊥ c)", "relative_intensity": 1, "raman_active": true, "kinetic_energy": "Cu 74%", "motion": "stretches Cu–Te"}, {"frequency_cm-1": 171, "symmetry": "B2 (∥ c)", "relative_intensity": 2, "raman_active": true, "kinetic_energy": "Cu 72%, W 16%", "motion": "stretches Cu–Te"}, {"frequency_cm-1": 179, "symmetry": "E (⊥ c)", "relative_intensity": 0, "raman_active": true, "kinetic_energy": "Cu 72%, Te 28%", "motion": "stretches Cu–Te"}, {"frequency_cm-1": 184, "symmetry": "A2", "relative_intensity": null, "raman_active": false, "kinetic_energy": "Cu 68%, Te 32%", "motion": "stretches Cu–Te"}, {"frequency_cm-1": 195, "symmetry": "A1", "relative_intensity": null, "raman_active": true, "kinetic_energy": "Te 100%", "motion": "stretches W–Te"}, {"frequency_cm-1": 241, "symmetry": "E (⊥ c)", "relative_intensity": 100, "raman_active": true, "kinetic_energy": "Te 45%, W 43%", "motion": "stretches W–Te"}, {"frequency_cm-1": 248, "symmetry": "B2 (∥ c)", "relative_intensity": 10, "raman_active": true, "kinetic_energy": "Te 49%, W 40%", "motion": "stretches W–Te"}]}, "structure": {"cell": {"a": 5.734, "c": 6.03}, "sites": [["Cu", "2e", 0.5, 0, 0], ["W", "1a", 0, 0, 0], ["Te", "4n", 0.2499, 0.2499, 0.2611]], "relaxed_in": "r²SCAN+rVV10", "starting_structure": "a guess, made by putting other elements into another crystal's structure, and relaxing or resizing it with learned potentials"}, "ground_state": {"method": "r²SCAN+rVV10", "program": "dft", "energy_above_hull_meV_per_atom": 45, "magnetic_order": "none"}, "notes_on_the_results": {"notes": ["The Born charges, as means over directions and each element's atoms, are 0.03 for Cu, 1.10 for W and −0.29 for Te. A line's dipole needn't follow from the mean Born charges, since their principal values run from 0.32 to 1.49 for W and from −1.87 to 0.78 for Te.", "The remaining notes are on the crystal's structure and ground state.", "Another structure of this formula, one built by analogy with a form of Cu₂WSe₄, in space group I-42m, lies 10 meV per atom below the crystal."]}, "run_times": {"this_property": ["r²SCAN+rVV10 finite-difference Γ-point phonons with their ground state (7 atoms, 108 k-points): 58 s on 16 vCPUs (Intel Xeon).", "r²SCAN DFPT permittivity and Born charges with their ground state (7 atoms, 108 k-points, further k-points of its own for the field's response): 32 s on 16 vCPUs (Intel Xeon).", "Together these used 24 vCPU-minutes."]}}